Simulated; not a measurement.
{"formula": "YCmV2O8", "space_group": "I-4m2", "property": "effective masses", "method": {"name": "r²SCAN without spin–orbit coupling or phonons, as the bare bands' conductivity masses, averaged over each edge's carriers at 300 K", "program": "The DFT code and BoltzTraP2 26.3.1"}, "notes": ["A carrier's mass is the harmonic mean over directions.", "The distance to the next band is the least at one k-point, among the states within 0.1 eV of the edge.", "A density-of-states mass is that of one band with both spins which would hold as many carriers.", "The moments are held in their order, which a real crystal may have lost at 300 K. Another order, even of nearly the same energy, can halve or double a heavy mass.", "In reality an actinide's 5f bands are much changed by spin–orbit coupling and by correlation, which are left out, so the figures for any edge that is made of them are only a rough guide.", "Coordinates of k are in the reciprocal axes of the conventional cell.", "The remaining notes are on the crystal's structure and ground state.", "Nearly all the compounds of Cm from which the hull is built are copies of like elements' compounds, so a missing competing phase is likelier than usual.", "The gap in r²SCAN is typically 20 to 30% too narrow, by our tests.", "With spin–orbit coupling a gap in r²SCAN is usually too narrow, so it needn't be nearer the real one than the gap without.", "r²SCAN can choose the wrong magnetic order, or give one to a crystal that really has none."], "caution": "Some of these results are doubtful; see the notes after them.", "structure": {"cell": {"a": 7.218, "c": 6.345}, "sites": [["Y", "2a", 0, 0, 0], ["Cm", "2c", 0, 0.5, 0.25], ["V", "2b", 0, 0, 0.5], ["V", "2d", 0, 0.5, 0.75], ["O", "8i", 0.18, 0, 0.6745], ["O", "8i", 0.315, 0, 0.0815]], "relaxed_in": "r²SCAN", "starting_structure": "a guess, made by putting other elements into another crystal's structure, with its cell estimated from like compounds, by learned potentials and a fit to DFT's volumes"}, "values": {"electron_mass_mₑ": 1.1, "electron_masses_by_direction_mₑ": {"in the ab plane": 1.3, "along c": 0.95}, "electron_density_of_states_mass_mₑ": 0.71, "effective_density_of_conduction_states_at_300_K_per_cm3": 1.5e+19, "conduction_bottom_at": "Γ", "distance_to_the_next_conduction_band_of_its_spin_eV": 0.59, "distance_to_the_conduction_bottom_of_the_other_spin_eV": 0.1, "hole_mass_mₑ": 12, "hole_masses_by_direction_mₑ": {"in the ab plane": 23, "along c": 6.1}, "hole_density_of_states_mass_mₑ": 15, "effective_density_of_valence_states_at_300_K_per_cm3": 1.4e+21, "valence_top_at": "zone-boundary point k = (1, 0, 0)", "distance_to_the_next_valence_band_of_its_spin_eV": 0.0, "distance_to_the_valence_top_of_the_other_spin_eV": 0.87}, "ground_state": {"method": "r²SCAN", "program": "dft", "energy_above_hull_meV_per_atom": 5, "magnetic_order": "ferromagnetic", "kind_of_order_is_decided_in_this_method": false}, "notes_on_the_results": {"notes": ["The valence band comes within 0.02 eV of its top at Γ too.", "Two bands of one spin meet at the valence top, to within 5 meV.", "The remaining notes are on the crystal's structure and ground state.", "The magnetic order is undecided, since the lowest states are too close to rank with confidence.", "The gap depends on the order: in r²SCAN and on the same k-points, another state, with opposed spins and no net moment, has a gap that is 0.10 eV wider."], "on_the_method": {"known_error": "We have no test on magnets or on bands as narrow as its holes', whose masses depend strongly on the functional, and whose real carriers often hop as small polarons."}}, "run_times": {"this_property": ["r²SCAN single point with band energies, 5 runs (12 atoms, 256 k-points, spin-polarised): from 23 s (bands at 40 k-points) to 77 s (bands at 320 k-points) on 16 vCPUs (Intel Xeon), summing to 4.3 min.", "BoltzTraP2, band interpolation and Boltzmann transport (12 atoms, 9 bands, 223 irreducible k-points): 11 s on 4 vCPUs (Intel Xeon).", "Together these used 70 vCPU-minutes."]}}